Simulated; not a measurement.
{"subject": "Diffusion of Ag along the Σ5 (210)[001] symmetric tilt boundary of Cu (fcc)", "series": ["Solutes and the host's own atoms diffusing along the Σ5 (210)[001] symmetric tilt boundary of Cu (fcc), in which the moving element changes", "Diffusion of Ag along grain boundaries of Cu (fcc), in which the boundary changes", "Diffusion of Ag along the Σ5 (210)[001] symmetric tilt boundary of metals, in which the host changes"], "method": "Plane-wave PAW r²SCAN, at a cutoff of 450 eV, with no spin–orbit coupling, zero-point energy, tunnelling or entropy. The periodic cell has 180 sites and one defect, 8.8 Å from its images. Its size is fixed, as are the atoms at its second boundary, 12.3 Å away. The perfect crystal's cell has 108 sites, and meshes that are about as dense. A learned potential proposed the defect's forms and the hops between them, some of several atoms at once, within about 4.5 Å of the boundary. An optimiser of ours then relaxed on r²SCAN's forces the forms that might be lowest, and the forms and saddles of the lowest routes, aiming at 0.03 eV/Å, on 4 k-points and with a Gaussian smearing of 0.25 eV. Those runs had no spin. It passed by those of the host's hops that the potential, corrected by the case's DFT results, put about 0.3 eV or more under their route's top. For some lesser hop it found only a path that stays under the route's top, and no saddle. Each relaxed hop was traced from end to end, in steps that move no atom by more than about 1 Å, so a short one may have no points but its ends and its top. No frequencies were calculated. Each energy is a single point on 27 k-points, with a search for lower electronic states, extrapolated from a smearing of 0.15 eV. There the program solves a few k-points and interpolates to the rest, and the search's trials take a coarser mesh. The other methods are such single points on r²SCAN's deciding structures, on 27 k-points, scaled to their own volume of Cu: PBEsol (360 eV, lengths × 0.9964) and RPBE (360 eV, lengths × 1.0269). Lengths, charges and moments are r²SCAN's. A route is a chain of hops that carries Ag on without end, at least partly along the named direction, and its migration barrier is its highest point over that defect's lowest form. A guest and its vacancy or extra atom travel together, within about half the cell's width, so routes on which they part are left out. Each activation energy counts from the lowest state in its own cell, so where the boundary binds the mover it can have a higher one than the crystal and still carry more. An activation energy adds the cost of forming that defect from the lowest state of Ag in the same cell, with the host's atoms taken from or given to the perfect crystal.", "known_errors": "In random cases without a gap, a second search, twice as hard and on another potential, changed the easiest direction's value by 0.03 eV on average (2% of the mean value), and by over 0.1 eV in 4 of 32, and the other direction's by 0.02 eV on average (1% of the mean value), and by over 0.1 eV in 3 of 32. In tests, mostly of metals' grain boundaries, a new search in a cell of about twice the area changed the easiest direction's value by 0.15 eV on average (8% of the mean value), and by over 0.1 eV in 7 of 12, and the other direction's by 0.13 eV on average (6% of the mean value), and by over 0.1 eV in 3 of 11. One ordered boundary or interface at 0 K isn't a real one, which is more disordered and has many routes.", "lab_check": "This sort missed its lab check, of activation energies in metals. Differences between guests in one metal were off by 0.41 eV, or 148% of their measured size. Differences between metals' self-diffusion were off by 0.50 eV, or 54% of their measured size. Most guests' measurements are of the triple product, which includes segregation, and were compared with the route's top over the guest in the perfect crystal. The median of three of our higher-energy boundaries stood for a polycrystal. Each was taken in its easiest direction, though a real polycrystal needs the harder ones too.", "clean_boundary": {"method": "r²SCAN", "crystal": "fcc", "sigma": 5, "disorientation_deg": 36.87, "energy_J_m2": 0.999, "excess_volume_A": 0.35, "work_of_separation_J_m2": 2.86, "roomiest_hole_radius_A": 2.02, "roomiest_hole_radius_in_the_bulk_A": 1.79, "repeat_in_coincidence_cells": 1, "found_by": "A search of 1,082 trials on interatomic potentials, ranked by the learned PET-MAD, varied the grains' slide, the boundary's number of atoms and its repeat, at the crystal's composition. r²SCAN relaxed the lowest candidates, and this is the lowest of those that ended soundly, or the simplest that ties with it."}, "in_the_perfect_crystal": [{"defect": "Ag on a site", "searched": {"PET-MAD": {"starts": 5, "forms": 1}, "r²SCAN": {"forms": 1}}, "forms": [{"form": "A", "Ag": {"neighbours_A": {"Cu": [2.59, 2.59, 2.59, 2.59, 2.59, 2.59, 2.59, 2.59, 2.59, 2.59, 2.59, 2.59]}, "next_atom_beyond_those_A": 3.57, "Voronoi_volume_A3": 12.3, "from_the_nearest_Cu_site_A": 0.0, "Bader_charge_e": -0.17}, "over_the_lowest_form_eV": {"r²SCAN": 0.0}}], "lowest_form_over_the_lowest_state_of_Ag_here_eV": {"r²SCAN": 0.0, "PBEsol": 0.0, "RPBE": 0.0}}, {"defect": "Ag in place of Cu, with one Cu vacancy", "searched": {"PET-MAD": {"starts": 20, "forms": 6, "paths": 13}, "r²SCAN": {"forms": 2, "paths": 2, "further_tops_looked_at": 1}}, "forms": [{"form": "A", "Ag": {"neighbours_A": {"Cu": [2.55, 2.55, 2.55, 2.55, 2.59, 2.59, 2.63, 2.64, 2.64, 2.64, 2.69]}, "next_atom_beyond_those_A": 3.43, "Voronoi_volume_A3": 13.5, "from_the_nearest_Cu_site_A": 0.14, "Bader_charge_e": -0.15}, "emptiest_Cu_site_before_it_was_emptied": {"neighbours_A": {"Cu": [2.53, 2.53, 2.53, 2.53, 2.53, 2.53, 2.53, 2.53, 2.53, 2.53, 2.53, 2.53]}, "next_atom_beyond_those_A": 3.58, "Voronoi_volume_A3": 11.4}, "nearest_atom_to_that_site_now_A": 2.38, "Ag_to_that_A": 2.38, "over_the_lowest_form_eV": {"r²SCAN": 0.0}}, {"form": "B", "Ag": {"neighbours_A": {"Cu": [2.58, 2.59, 2.59, 2.59, 2.59, 2.59, 2.6, 2.6, 2.6, 2.6, 2.6, 2.6]}, "next_atom_beyond_those_A": 3.56, "Voronoi_volume_A3": 12.3, "from_the_nearest_Cu_site_A": 0.02, "Bader_charge_e": -0.17}, "emptiest_Cu_site_before_it_was_emptied": {"neighbours_A": {"Cu": [2.53, 2.53, 2.53, 2.53, 2.53, 2.53, 2.53, 2.53, 2.53, 2.53, 2.53, 2.53]}, "next_atom_beyond_those_A": 3.58, "Voronoi_volume_A3": 11.4}, "nearest_atom_to_that_site_now_A": 2.45, "Ag_to_that_A": 4.36, "over_the_lowest_form_eV": {"r²SCAN": 0.15}}], "lowest_form_over_the_lowest_state_of_Ag_here_eV": {"r²SCAN": 1.0, "PBEsol": 1.11, "RPBE": 0.87}, "main_hops": [{"hop": 1, "between_forms": ["A", "A"], "atoms_that_move_A": [["Ag", 2.24]], "Ag_at_the_top": {"neighbours_A": {"Cu": [2.44, 2.44, 2.44, 2.44, 2.77, 2.77, 2.77, 2.77]}, "next_atom_beyond_those_A": 3.3, "Voronoi_volume_A3": 15.3, "Bader_charge_e": -0.05}, "top_over_its_two_ends_eV": {"r²SCAN": [0.63, 0.63]}, "top_over_the_lowest_form_eV": {"r²SCAN": 0.63}}, {"hop": 2, "between_forms": ["A", "B"], "atoms_that_move_A": [["Cu", 2.43]], "Cu_at_the_top": {"neighbours_A": {"Cu": [2.34, 2.34, 2.34, 2.34]}, "next_atom_beyond_those_A": 2.72, "Voronoi_volume_A3": 14.4, "Bader_charge_e": 0.08}, "top_over_its_two_ends_eV": {"r²SCAN": [0.8, 0.65]}, "top_over_the_lowest_form_eV": {"r²SCAN": 0.8}}], "lowest_route_in_any_direction": {"hops_in_a_repeat": 7, "repeat_A": 2.53, "highest_hop": 2, "migration_barrier_eV": {"r²SCAN": 0.8, "PBEsol": 0.81, "RPBE": 0.69}}}, {"defect": "Ag as an interstitial, or on a site beside an interstitial Cu atom", "not_calculated": "The learned potential put this defect's forms, and any routes that it found, over 1 eV above another's."}], "at_the_boundary": [{"defect": "Ag on a site", "searched": {"PET-MAD": {"starts": 22, "forms": 6}, "r²SCAN": {"forms": 1}}, "forms": [{"form": "A", "Ag": {"height_A": 0.0, "neighbours_A": {"Cu": [2.67, 2.67, 2.67, 2.67, 2.68, 2.68, 2.68, 2.68, 2.71, 2.71, 2.72, 2.72]}, "next_atom_beyond_those_A": 3.55, "Voronoi_volume_A3": 14.2, "from_the_nearest_Cu_site_A": 0.04, "Bader_charge_e": -0.11}, "over_the_lowest_form_eV": {"r²SCAN": 0.0}}], "lowest_form_over_the_lowest_state_of_Ag_here_eV": {"r²SCAN": 0.0, "PBEsol": 0.0, "RPBE": 0.0}}, {"defect": "Ag in place of Cu, with one Cu vacancy", "searched": {"PET-MAD": {"starts": 219, "forms": 174, "paths": 142}, "r²SCAN": {"forms": 7, "paths": 6, "further_tops_looked_at": 5}}, "forms": [{"form": "A", "Ag": {"height_A": 0.0, "neighbours_A": {"Cu": [2.63, 2.64, 2.69, 2.78, 2.78, 2.79, 2.79, 2.86, 2.86, 3.11, 3.11, 3.11, 3.12, 3.33, 3.34]}, "next_atom_beyond_those_A": 3.73, "Voronoi_volume_A3": 16.0, "from_the_nearest_Cu_site_A": 1.13, "Bader_charge_e": -0.03}, "emptiest_Cu_site_before_it_was_emptied": {"height_A": 1.13, "neighbours_A": {"Cu": [2.27, 2.4, 2.44, 2.44, 2.45, 2.45, 2.47, 2.62, 2.62, 2.7]}, "next_atom_beyond_those_A": 3.44, "Voronoi_volume_A3": 11.8}, "nearest_atom_to_that_site_now_A": 1.14, "Ag_to_that_A": 1.14, "over_the_lowest_form_eV": {"r²SCAN": 0.0}}, {"form": "B", "Ag": {"height_A": 1.33, "neighbours_A": {"Cu": [2.57, 2.59, 2.6, 2.61, 2.62, 2.67, 2.8, 2.81, 2.9, 2.9, 2.94, 3.19]}, "next_atom_beyond_those_A": 3.29, "Voronoi_volume_A3": 14.9, "from_the_nearest_Cu_site_A": 0.36, "Bader_charge_e": -0.05}, "emptiest_Cu_site_before_it_was_emptied": {"height_A": 1.13, "neighbours_A": {"Cu": [2.27, 2.4, 2.44, 2.44, 2.45, 2.45, 2.47, 2.62, 2.62, 2.7]}, "next_atom_beyond_those_A": 3.44, "Voronoi_volume_A3": 11.8}, "nearest_atom_to_that_site_now_A": 1.8, "Ag_to_that_A": 2.5, "over_the_lowest_form_eV": {"r²SCAN": 0.37}}, {"form": "C", "Ag": {"height_A": 1.09, "neighbours_A": {"Cu": [2.38, 2.51, 2.53, 2.53, 2.55, 2.6, 2.63, 2.64, 2.7, 2.81]}, "next_atom_beyond_those_A": 3.4, "Voronoi_volume_A3": 13.3, "from_the_nearest_Cu_site_A": 0.14, "Bader_charge_e": -0.19}, "emptiest_Cu_site_before_it_was_emptied": {"height_A": 1.13, "neighbours_A": {"Cu": [2.27, 2.4, 2.44, 2.44, 2.45, 2.45, 2.47, 2.62, 2.62, 2.7]}, "next_atom_beyond_those_A": 3.44, "Voronoi_volume_A3": 11.8}, "nearest_atom_to_that_site_now_A": 1.74, "Ag_to_that_A": 4.3, "over_the_lowest_form_eV": {"r²SCAN": 0.9}}], "lowest_form_over_the_lowest_state_of_Ag_here_eV": {"r²SCAN": 0.11, "PBEsol": 0.12, "RPBE": 0.08}, "main_hops": [{"hop": 1, "between_forms": ["A", "one that isn't listed"], "atoms_that_move_A": [["Cu", 2.49], ["Cu", 2.44], ["Ag", 1.01]], "Ag_at_the_top": {"height_A": 0.92, "neighbours_A": {"Cu": [2.39, 2.54, 2.56, 2.56, 2.58, 2.62, 2.64, 2.65, 2.71, 2.74]}, "next_atom_beyond_those_A": 3.36, "Voronoi_volume_A3": 13.6, "Bader_charge_e": -0.16}, "top_over_the_lowest_form_eV": {"r²SCAN": 1.11}}, {"hop": 2, "between_forms": ["C", "B"], "atoms_that_move_A": [["Ag", 2.39], ["Cu", 2.09]], "Ag_at_the_top": {"height_A": 1.23, "neighbours_A": {"Cu": [2.43, 2.46, 2.49, 2.51, 2.55, 2.59, 2.7, 2.93, 2.95, 3.01]}, "next_atom_beyond_those_A": 3.11, "Voronoi_volume_A3": 14.0, "Bader_charge_e": -0.16}, "top_over_its_two_ends_eV": {"r²SCAN": [0.21, 0.74]}, "top_over_the_lowest_form_eV": {"r²SCAN": 1.11}}], "lowest_route_along_[001]": {"hops_in_a_repeat": 7, "repeat_A": {"[001]": 1.79, "[1-20]": 4.0}, "highest_hop": 2, "migration_barrier_eV": {"r²SCAN": 1.11, "PBEsol": 1.14, "RPBE": 0.95}}, "lowest_route_along_[1-20]": {"hops_in_a_repeat": 7, "repeat_A": {"[001]": 1.79, "[1-20]": 4.0}, "highest_hop": 2, "migration_barrier_eV": {"r²SCAN": 1.11, "PBEsol": 1.14, "RPBE": 0.95}}}, {"defect": "Ag as an interstitial, or on a site beside an interstitial Cu atom", "searched": {"PET-MAD": {"starts": 146, "forms": 47, "paths": 343}, "r²SCAN": {"forms": 15, "paths": 13, "further_tops_looked_at": 4}}, "forms": [{"form": "A", "Ag": {"height_A": 0.0, "neighbours_A": {"Cu": [2.65, 2.66, 2.66, 2.69, 2.69, 2.71, 2.71, 2.75, 2.75, 2.77, 2.77, 2.82, 2.82]}, "next_atom_beyond_those_A": 3.53, "Voronoi_volume_A3": 14.4, "from_the_nearest_Cu_site_A": 0.07, "Bader_charge_e": -0.06}, "Cu_atom_farthest_off_a_site": {"height_A": 0.0, "neighbours_A": {"Cu": [2.28, 2.28, 2.33, 2.34, 2.35, 2.36, 2.36, 2.57, 2.85, 2.86], "Ag": [2.65]}, "next_atom_beyond_those_A": 3.64, "Voronoi_volume_A3": 10.5, "from_the_nearest_Cu_site_A": 2.01}, "Ag_to_that_A": 2.65, "host_atoms_well_off_their_sites": 1, "over_the_lowest_form_eV": {"r²SCAN": 0.0}}, {"form": "B", "Ag": {"height_A": 1.1, "neighbours_A": {"Cu": [2.43, 2.47, 2.48, 2.49, 2.55, 2.55, 2.64, 2.64, 2.76, 2.77, 2.91]}, "next_atom_beyond_those_A": 3.33, "Voronoi_volume_A3": 13.1, "from_the_nearest_Cu_site_A": 0.24, "Bader_charge_e": -0.18}, "Cu_atom_farthest_off_a_site": {"height_A": 0.04, "neighbours_A": {"Cu": [2.24, 2.27, 2.34, 2.35, 2.39, 2.43, 2.49, 2.59], "Ag": [2.47]}, "next_atom_beyond_those_A": 2.95, "Voronoi_volume_A3": 10.7, "from_the_nearest_Cu_site_A": 1.88}, "Ag_to_that_A": 2.47, "host_atoms_well_off_their_sites": 1, "over_the_lowest_form_eV": {"r²SCAN": 0.7}}, {"form": "C", "Ag": {"height_A": 0.0, "neighbours_A": {"Cu": [2.44, 2.46, 2.62, 2.62, 2.67, 2.88, 2.88, 2.99, 2.99, 2.99, 2.99]}, "next_atom_beyond_those_A": 3.29, "Voronoi_volume_A3": 15.6, "from_the_nearest_Cu_site_A": 1.4, "Bader_charge_e": -0.06}, "Cu_atom_farthest_off_a_site": {"height_A": 0.0, "neighbours_A": {"Cu": [2.26, 2.27, 2.34, 2.35, 2.37, 2.37, 2.37, 2.53, 2.72, 2.85, 2.86]}, "next_atom_beyond_those_A": 3.47, "Voronoi_volume_A3": 10.7, "from_the_nearest_Cu_site_A": 1.99}, "Ag_to_that_A": 3.47, "host_atoms_well_off_their_sites": 3, "over_the_lowest_form_eV": {"r²SCAN": 0.79}}, {"form": "D", "Ag": {"height_A": 0.06, "neighbours_A": {"Cu": [2.49, 2.53, 2.56, 2.62, 2.66, 2.75, 2.76, 2.79, 2.8, 2.84, 2.88, 2.94, 3.07]}, "next_atom_beyond_those_A": 3.47, "Voronoi_volume_A3": 14.5, "from_the_nearest_Cu_site_A": 0.43, "Bader_charge_e": -0.07}, "Cu_atom_farthest_off_a_site": {"height_A": 0.03, "neighbours_A": {"Cu": [2.26, 2.27, 2.35, 2.35, 2.38, 2.4, 2.43, 2.53], "Ag": [2.49]}, "next_atom_beyond_those_A": 2.85, "Voronoi_volume_A3": 10.6, "from_the_nearest_Cu_site_A": 1.96}, "Ag_to_that_A": 2.49, "host_atoms_well_off_their_sites": 2, "over_the_lowest_form_eV": {"r²SCAN": 0.98}}, {"form": "E", "Ag": {"height_A": 0.07, "neighbours_A": {"Cu": [2.58, 2.63, 2.65, 2.66, 2.68, 2.7, 2.75, 2.77, 2.83, 2.86, 2.89, 2.9, 2.97]}, "next_atom_beyond_those_A": 3.29, "Voronoi_volume_A3": 14.9, "from_the_nearest_Cu_site_A": 0.09, "Bader_charge_e": -0.04}, "Cu_atom_farthest_off_a_site": {"height_A": 0.01, "neighbours_A": {"Cu": [2.27, 2.28, 2.32, 2.33, 2.34, 2.36, 2.37, 2.53, 2.9, 2.92], "Ag": [2.66]}, "next_atom_beyond_those_A": 3.55, "Voronoi_volume_A3": 10.5, "from_the_nearest_Cu_site_A": 1.99}, "Ag_to_that_A": 2.66, "host_atoms_well_off_their_sites": 2, "over_the_lowest_form_eV": {"r²SCAN": 0.98}}], "lowest_form_over_the_lowest_state_of_Ag_here_eV": {"r²SCAN": 0.25, "PBEsol": 0.25, "RPBE": 0.22}, "main_hops": [{"hop": 1, "between_forms": ["one that isn't listed", "one that isn't listed"], "atoms_that_move_A": [["Cu", 2.53], ["Cu", 2.07]], "Cu_at_the_top": {"height_A": 1.75, "neighbours_A": {"Cu": [2.28, 2.3, 2.34, 2.48, 2.57, 2.75], "Ag": [2.59]}, "next_atom_beyond_those_A": 2.87, "Voronoi_volume_A3": 13.3, "Bader_charge_e": 0.04}, "top_over_the_lowest_form_eV": {"r²SCAN": 1.09}}, {"hop": 2, "between_forms": ["one that isn't listed", "one that isn't listed"], "atoms_that_move_A": [["Cu", 1.88], ["Ag", 1.67], ["Cu", 1.67]], "Ag_at_the_top": {"height_A": 0.0, "neighbours_A": {"Cu": [2.56, 2.61, 2.76, 2.76, 2.76, 2.76, 2.79, 2.79, 2.82, 2.82, 2.92, 3.22]}, "next_atom_beyond_those_A": 3.57, "Voronoi_volume_A3": 15.6, "Bader_charge_e": -0.05}, "top_over_the_lowest_form_eV": {"r²SCAN": 1.1}}, {"hop": 3, "between_forms": ["E", "A"], "atoms_that_move_A": [["Cu", 2.47], ["Cu", 2.06]], "Cu_at_the_top": {"height_A": 1.76, "neighbours_A": {"Cu": [2.28, 2.29, 2.35, 2.46, 2.58, 2.75, 2.84], "Ag": [2.6]}, "next_atom_beyond_those_A": 2.9, "Voronoi_volume_A3": 13.4, "Bader_charge_e": 0.04}, "top_over_its_two_ends_eV": {"r²SCAN": [0.16, 1.15]}, "top_over_the_lowest_form_eV": {"r²SCAN": 1.15}}, {"hop": 4, "between_forms": ["C", "E"], "atoms_that_move_A": [["Cu", 1.85], ["Cu", 1.72], ["Ag", 1.65]], "Ag_at_the_top": {"height_A": 0.0, "neighbours_A": {"Cu": [2.59, 2.67, 2.75, 2.75, 2.76, 2.76, 2.76, 2.77, 2.86, 2.86, 2.87]}, "next_atom_beyond_those_A": 3.34, "Voronoi_volume_A3": 15.8, "Bader_charge_e": -0.05}, "top": "A saddle that converged only to 0.06 eV/Å.", "top_over_its_two_ends_eV": {"r²SCAN": [0.39, 0.2]}, "top_over_the_lowest_form_eV": {"r²SCAN": 1.18}}, {"hop": 5, "between_forms": ["B", "D"], "atoms_that_move_A": [["Ag", 2.35], ["Cu", 2.08]], "Ag_at_the_top": {"height_A": 0.63, "neighbours_A": {"Cu": [2.37, 2.45, 2.47, 2.59, 2.73, 2.74, 2.74, 2.87, 2.93]}, "next_atom_beyond_those_A": 3.16, "Voronoi_volume_A3": 15.1, "Bader_charge_e": -0.07}, "top_over_its_two_ends_eV": {"r²SCAN": [0.73, 0.45]}, "top_over_the_lowest_form_eV": {"r²SCAN": 1.42}}], "lowest_route_along_[001]": {"hops_in_a_repeat": 12, "repeat_A": {"[001]": 3.58, "[1-20]": 0.0}, "highest_hop": 4, "migration_barrier_eV": {"r²SCAN": 1.18, "PBEsol": 1.25, "RPBE": 1.02}}, "lowest_route_along_[1-20]": {"hops_in_a_repeat": 7, "repeat_A": {"[001]": 1.79, "[1-20]": 4.0}, "highest_hop": 5, "migration_barrier_eV": {"r²SCAN": 1.42, "PBEsol": 1.49, "RPBE": 1.23}}}], "result": {"in the perfect crystal": {"carried_in_r²SCAN_by": "Ag in place of Cu, with one Cu vacancy", "activation_energy_eV": {"r²SCAN": 1.8, "PBEsol": 1.92, "RPBE": 1.56}}, "along [001]": {"carried_in_r²SCAN_by": "Ag in place of Cu, with one Cu vacancy", "activation_energy_eV": {"r²SCAN": 1.22, "PBEsol": 1.26, "RPBE": 1.02}}, "along [1-20]": {"carried_in_r²SCAN_by": "Ag in place of Cu, with one Cu vacancy", "activation_energy_eV": {"r²SCAN": 1.22, "PBEsol": 1.26, "RPBE": 1.02}}, "segregation_energy_eV_negative_if_bound": {"r²SCAN": -0.59, "PBEsol": -0.56, "RPBE": -0.49}, "easiest_top_over_the_lowest_state_in_the_perfect_crystal_eV": {"r²SCAN": 0.63, "PBEsol": 0.7, "RPBE": 0.53}, "easiest_direction_less_the_perfect_crystal_eV": {"r²SCAN": -0.58, "PBEsol": -0.66, "RPBE": -0.54}, "agreement": "The methods agree on the sign. In r²SCAN, PBEsol and RPBE the activation energy is lower along the boundary. They span 0.12 eV, or 18% of the largest.", "with_the_segregation_energy_counted": {"about": "That difference plus the segregation energy is the change in the activation energy of the flux of Ag, while it's dilute and in equilibrium with the perfect crystal. A strongly bound one soon fills its sites, and then gains less.", "easiest_direction_less_the_perfect_crystal_eV": {"r²SCAN": -1.17, "PBEsol": -1.22, "RPBE": -1.03}, "agreement": "The methods agree on the sign. In r²SCAN, PBEsol and RPBE that flux has a lower activation energy along the boundary. They span 0.19 eV, or 16% of the largest."}, "log10_rates": {"about": "The common logarithm of (kT/h) exp(−E/kT), per second, with that activation energy as E. The prefactor is assumed, and entropies and correlation are left out, so it may be off by a few powers of ten.", "at_100_C": {"easiest direction": {"r²SCAN": -3.6, "PBEsol": -4.1, "RPBE": -0.9, "spread": 3.2}, "perfect crystal": {"r²SCAN": -11.4, "PBEsol": -13.0, "RPBE": -8.2, "spread": 4.8}}, "at_400_C": {"easiest direction": {"r²SCAN": 4.0, "PBEsol": 3.7, "RPBE": 5.5, "spread": 1.8}, "perfect crystal": {"r²SCAN": -0.3, "PBEsol": -1.2, "RPBE": 1.5, "spread": 2.7}}}}, "structures": {"of": "Ag in place of Cu, with one Cu vacancy, at the boundary, relaxed in r²SCAN", "cell_A": [[10.727, 0.0, 0.0], [3.5757, 7.9954, 0.0], [0.0, 0.0, 24.6857]], "boundary_at_z_A": 12.34, "symbols": "Cu Cu Cu Cu Cu Cu Cu Cu Cu Cu Cu Cu Cu Cu Cu Cu Cu Cu Cu Cu Cu Cu Cu Cu Cu Cu Cu Cu Cu Cu Cu Cu Cu Cu Cu Cu Cu Cu Cu Cu Cu Cu Cu Cu Cu Cu Cu Cu Cu Cu Cu Cu Cu Cu Cu Cu Cu Cu Cu Cu Cu Cu Cu Cu Cu Cu Cu Cu Cu Cu Cu Cu Cu Cu Cu Cu Cu Cu Cu Cu Cu Cu Cu Cu Cu Cu Cu Cu Cu Cu Cu Cu Cu Cu Cu Cu Cu Cu Cu Cu Cu Cu Cu Cu Cu Cu Cu Cu Cu Cu Cu Cu Cu Cu Cu Cu Cu Cu Cu Cu Cu Cu Cu Cu Cu Cu Cu Cu Cu Cu Cu Cu Cu Cu Cu Cu Cu Cu Cu Cu Cu Cu Cu Cu Cu Cu Cu Cu Cu Cu Cu Cu Cu Cu Cu Cu Cu Cu Cu Cu Cu Cu Cu Cu Cu Cu Cu Cu Cu Cu Cu Cu Cu Cu Cu Cu Cu Cu Ag", "lowest_form_A": [[-0.89, 3.9, 0.0], [0.89, 2.36, 1.13], [2.68, 0.77, 1.67], [2.68, 0.77, 23.01], [0.89, 2.36, 23.55], [2.68, 3.9, 0.0], [4.47, 2.36, 1.13], [6.26, 0.77, 1.67], [6.26, 0.77, 23.01], [4.47, 2.36, 23.55], [0.89, 7.9, 0.0], [2.68, 6.36, 1.13], [4.47, 4.77, 1.67], [4.47, 4.77, 23.01], [2.68, 6.36, 23.55], [6.26, 3.9, 0.0], [8.04, 2.36, 1.13], [9.83, 0.77, 1.67], [9.83, 0.77, 23.01], [8.04, 2.36, 23.55], [4.47, 7.9, 0.0], [6.26, 6.36, 1.13], [8.04, 4.77, 1.67], [8.04, 4.77, 23.01], [6.26, 6.36, 23.55], [8.04, 7.9, 0.0], [9.83, 6.36, 1.13], [11.62, 4.77, 1.67], [11.62, 4.77, 23.01], [9.83, 6.36, 23.55], [-0.89, 3.21, 2.57], [0.89, 1.57, 3.41], [0.89, 3.99, 4.18], [-0.89, 2.4, 5.0], [0.89, 0.79, 5.8], [0.89, 3.19, 6.61], [2.65, 1.59, 7.42], [0.9, -0.0, 8.23], [0.89, 2.39, 9.09], [2.61, 0.8, 9.89], [-0.83, 3.19, 10.78], [2.88, -0.09, 12.34], [-0.83, 3.19, 13.91], [2.61, 0.8, 14.8], [0.89, 2.39, 15.59], [0.9, -0.0, 16.45], [2.65, 1.6, 17.26], [0.89, 3.19, 18.08], [0.89, 0.79, 18.89], [-0.88, 2.4, 19.69], [0.89, 3.99, 20.5], [0.89, 1.57, 21.28], [-0.89, 3.21, 22.11], [2.68, 3.21, 2.57], [4.47, 1.57, 3.41], [4.46, 3.99, 4.17], [2.67, 2.39, 4.99], [4.46, 0.8, 5.8], [4.45, 3.19, 6.58], [6.25, 1.6, 7.39], [4.44, 0.01, 8.19], [4.43, 2.41, 8.96], [6.25, 0.79, 9.77], [2.62, 3.2, 10.78], [4.46, 1.62, 11.21], [6.23, 0.06, 12.34], [4.46, 1.62, 13.47], [2.61, 3.2, 13.91], [6.25, 0.79, 14.91], [4.43, 2.42, 15.72], [4.44, 0.01, 16.49], [6.25, 1.6, 17.29], [4.45, 3.19, 18.1], [4.46, 0.8, 18.89], [2.67, 2.39, 19.69], [4.46, 3.99, 20.52], [4.47, 1.57, 21.27], [2.68, 3.21, 22.11], [0.89, 7.21, 2.57], [2.68, 5.57, 3.41], [2.68, 7.99, 4.16], [0.89, 6.4, 4.98], [2.68, 4.79, 5.8], [2.69, 7.2, 6.57], [4.46, 5.58, 7.39], [2.66, 3.99, 8.23], [2.7, 6.43, 8.96], [4.46, 4.77, 9.8], [0.86, 7.2, 10.62], [2.7, 5.64, 11.2], [4.48, 4.07, 12.34], [2.7, 5.64, 13.48], [0.86, 7.2, 14.06], [4.46, 4.77, 14.89], [2.7, 6.44, 15.73], [2.66, 3.99, 16.45], [4.46, 5.58, 17.3], [2.69, 7.2, 18.11], [2.68, 4.79, 18.88], [0.89, 6.4, 19.71], [2.68, 7.99, 20.52], [2.68, 5.57, 21.27], [0.89, 7.21, 22.12], [6.26, 3.21, 2.57], [8.05, 1.58, 3.41], [8.05, 3.99, 4.18], [6.26, 2.4, 4.99], [8.06, 0.8, 5.8], [8.06, 3.19, 6.59], [9.86, 1.59, 7.43], [8.07, 0.01, 8.2], [8.08, 2.4, 8.96], [9.91, 0.78, 9.9], [6.26, 3.2, 10.66], [8.04, 1.61, 11.21], [9.65, -0.07, 12.34], [8.04, 1.61, 13.47], [6.26, 3.2, 14.02], [9.91, 0.79, 14.79], [8.07, 2.41, 15.72], [8.07, 0.01, 16.48], [9.86, 1.59, 17.26], [8.06, 3.2, 18.1], [8.06, 0.8, 18.88], [6.26, 2.4, 19.7], [8.05, 3.99, 20.51], [8.05, 1.57, 21.27], [6.26, 3.21, 22.11], [4.47, 7.2, 2.57], [6.26, 5.57, 3.41], [6.25, 7.99, 4.16], [4.47, 6.39, 4.98], [6.25, 4.78, 5.8], [6.24, 7.19, 6.57], [8.04, 5.59, 7.39], [6.25, 3.98, 8.2], [6.24, 6.42, 8.96], [8.05, 4.75, 9.78], [4.49, 7.24, 10.8], [6.28, 5.59, 11.21], [8.04, 4.04, 12.34], [6.28, 5.6, 13.48], [4.49, 7.24, 13.88], [8.05, 4.75, 14.91], [6.24, 6.42, 15.73], [6.25, 3.99, 16.48], [8.04, 5.59, 17.3], [6.24, 7.19, 18.11], [6.25, 4.78, 18.89], [4.47, 6.39, 19.71], [6.25, 7.99, 20.52], [6.26, 5.57, 21.27], [4.47, 7.2, 22.12], [8.04, 7.2, 2.57], [9.83, 5.57, 3.41], [9.83, 7.99, 4.17], [8.04, 6.4, 4.98], [9.84, 4.8, 5.81], [9.83, 7.21, 6.57], [11.63, 5.61, 7.39], [9.85, 3.98, 8.22], [9.83, 6.42, 8.92], [11.61, 4.79, 9.8], [8.05, 7.21, 10.59], [9.78, 5.64, 11.2], [11.61, 4.35, 12.34], [9.79, 5.64, 13.48], [8.05, 7.21, 14.1], [11.61, 4.79, 14.89], [9.83, 6.42, 15.76], [9.85, 3.98, 16.46], [11.63, 5.61, 17.3], [9.83, 7.21, 18.11], [9.84, 4.8, 18.88], [8.04, 6.39, 19.7], [9.83, 8.0, 20.52], [9.84, 5.57, 21.27], [8.05, 7.2, 22.12], [0.9, 1.66, 12.34]], "top_of_the_easiest_route_A": [[-0.89, 3.9, 0.0], [0.89, 2.36, 1.13], [2.68, 0.77, 1.67], [2.68, 0.77, 23.01], [0.89, 2.36, 23.55], [2.68, 3.9, 0.0], [4.47, 2.36, 1.13], [6.26, 0.77, 1.67], [6.26, 0.77, 23.01], [4.47, 2.36, 23.55], [0.89, 7.9, 0.0], [2.68, 6.36, 1.13], [4.47, 4.77, 1.67], [4.47, 4.77, 23.01], [2.68, 6.36, 23.55], [6.26, 3.9, 0.0], [8.04, 2.36, 1.13], [9.83, 0.77, 1.67], [9.83, 0.77, 23.01], [8.04, 2.36, 23.55], [4.47, 7.9, 0.0], [6.26, 6.36, 1.13], [8.04, 4.77, 1.67], [8.04, 4.77, 23.01], [6.26, 6.36, 23.55], [8.04, 7.9, 0.0], [9.83, 6.36, 1.13], [11.62, 4.77, 1.67], [11.62, 4.77, 23.01], [9.83, 6.36, 23.55], [-0.89, 3.2, 2.56], [0.89, 1.55, 3.4], [0.89, 3.96, 4.17], [-0.89, 2.36, 4.96], [0.89, 0.75, 5.8], [0.88, 3.14, 6.6], [2.67, 1.54, 7.38], [0.89, -0.05, 8.25], [0.9, 2.32, 9.04], [2.84, 0.72, 9.72], [-0.77, 3.04, 10.81], [2.94, 0.15, 12.46], [0.93, 1.79, 13.28], [-0.88, 3.25, 14.01], [2.68, 0.86, 14.86], [0.91, 2.45, 15.67], [0.92, 0.03, 16.45], [2.68, 1.64, 17.29], [0.91, 3.23, 18.09], [0.91, 0.82, 18.89], [-0.87, 2.42, 19.7], [0.9, 4.01, 20.51], [0.9, 1.58, 21.28], [-0.89, 3.22, 22.12], [2.68, 3.2, 2.56], [4.46, 1.56, 3.4], [4.46, 3.97, 4.16], [2.66, 2.37, 4.97], [4.45, 0.75, 5.77], [4.45, 3.16, 6.55], [6.23, 1.55, 7.34], [4.49, -0.09, 8.15], [4.49, 2.36, 8.92], [6.22, 0.71, 9.76], [2.61, 3.1, 10.8], [4.54, 1.62, 11.21], [6.26, 0.04, 12.35], [4.55, 1.72, 13.49], [2.72, 3.28, 14.01], [6.26, 0.84, 14.96], [4.48, 2.48, 15.75], [4.45, 0.05, 16.51], [6.26, 1.64, 17.33], [4.47, 3.23, 18.13], [4.46, 0.82, 18.9], [2.68, 2.42, 19.71], [4.47, 4.0, 20.53], [4.47, 1.58, 21.28], [2.68, 3.22, 22.12], [0.89, 7.19, 2.56], [2.67, 5.55, 3.4], [2.68, 7.96, 4.16], [0.89, 6.36, 4.97], [2.66, 4.76, 5.79], [2.67, 7.16, 6.56], [4.44, 5.56, 7.38], [2.64, 3.92, 8.2], [2.65, 6.38, 8.9], [4.41, 4.67, 9.73], [0.84, 7.14, 10.63], [2.82, 5.73, 11.18], [4.46, 4.11, 12.34], [2.68, 5.69, 13.47], [0.83, 7.23, 14.14], [4.53, 4.86, 14.84], [2.72, 6.47, 15.73], [2.7, 4.05, 16.47], [4.5, 5.62, 17.28], [2.71, 7.22, 18.11], [2.7, 4.82, 18.89], [0.91, 6.42, 19.71], [2.7, 8.0, 20.52], [2.69, 5.58, 21.28], [0.9, 7.21, 22.12], [6.25, 3.2, 2.56], [8.04, 1.56, 3.4], [8.04, 3.96, 4.16], [6.24, 2.37, 4.96], [8.03, 0.76, 5.76], [8.04, 3.15, 6.56], [9.82, 1.56, 7.36], [7.96, -0.07, 8.12], [7.96, 2.41, 8.93], [6.22, 3.32, 10.72], [7.94, 1.63, 11.21], [9.49, -0.0, 12.43], [8.01, 1.67, 13.49], [6.29, 3.3, 14.03], [9.89, 0.82, 14.83], [8.07, 2.45, 15.76], [8.08, 0.04, 16.52], [9.87, 1.62, 17.28], [8.06, 3.23, 18.12], [8.07, 0.82, 18.9], [6.26, 2.41, 19.72], [8.06, 4.01, 20.52], [8.06, 1.58, 21.28], [6.26, 3.21, 22.12], [4.47, 7.19, 2.56], [6.25, 5.55, 3.4], [6.25, 7.96, 4.16], [4.46, 6.36, 4.97], [6.24, 4.75, 5.78], [6.24, 7.14, 6.58], [8.05, 5.51, 7.38], [6.23, 3.96, 8.17], [6.26, 6.32, 8.96], [8.0, 4.73, 9.84], [2.45, 8.76, 9.65], [5.45, 6.22, 11.23], [8.1, 4.0, 12.33], [6.41, 5.65, 13.29], [4.53, 7.28, 13.82], [8.06, 4.81, 14.91], [6.27, 6.45, 15.65], [6.27, 4.04, 16.5], [8.04, 5.63, 17.31], [6.26, 7.22, 18.1], [6.26, 4.81, 18.9], [4.48, 6.41, 19.71], [6.26, 8.0, 20.52], [6.26, 5.58, 21.28], [4.47, 7.21, 22.12], [8.04, 7.19, 2.56], [9.83, 5.55, 3.41], [9.82, 7.96, 4.15], [8.03, 6.35, 4.97], [9.83, 4.73, 5.8], [9.81, 7.13, 6.53], [11.59, 5.53, 7.38], [9.84, 3.92, 8.27], [9.8, 6.33, 8.95], [11.67, 4.72, 9.83], [7.99, 7.08, 10.74], [9.83, 5.51, 11.2], [11.66, 4.23, 12.38], [9.81, 5.66, 13.47], [8.1, 7.27, 14.1], [11.62, 4.82, 14.91], [9.83, 6.44, 15.78], [9.85, 4.03, 16.5], [11.64, 5.64, 17.3], [9.84, 7.23, 18.13], [9.85, 4.82, 18.89], [8.05, 6.41, 19.71], [9.84, 8.01, 20.53], [9.84, 5.58, 21.28], [8.05, 7.21, 22.12], [0.82, 0.58, 11.11]]}, "run_times": ["search for forms and paths on the learned potential PET-MAD, 24 runs (107 to 181 atoms): 1 to 5,897 s each on 8 vCPUs (AMD EPYC, AMD EPYC 9755, Intel Xeon).", "search for forms and paths on the learned potential PET-MAD, 3 runs (179 to 181 atoms): 54 to 3,696 s each on 16 vCPUs (AMD EPYC).", "r²SCAN relaxations of forms, paths and saddles in the DFT code, 36 runs (107 to 181 atoms): 112 to 2,951 s each on 8 vCPUs (AMD EPYC).", "r²SCAN single point, with a search for lower electronic states, in the DFT code, 7 runs (180 to 181 atoms): 60 to 75 s each on one H100.", "PBEsol stresses of the perfect crystal, for its lattice, in the DFT code (1 atoms): 4 s on 16 vCPUs (AMD EPYC).", "PBEsol single point, with a search for lower electronic states, in the DFT code, 6 runs (179 to 181 atoms): 28 to 32 s each on one H200.", "RPBE stresses of the perfect crystal, for its lattice, in the DFT code (1 atoms): 5 s on 16 vCPUs (AMD EPYC).", "RPBE single point, with a search for lower electronic states, in the DFT code, 6 runs (179 to 181 atoms): 28 to 33 s each on one H200.", "r²SCAN single point, with a search for lower electronic states, in the DFT code, 7 runs (108 to 180 atoms): 371 to 979 s each on 16 vCPUs (AMD EPYC).", "r²SCAN relaxations of forms, paths and saddles in the DFT code (181 atoms): 302 s on 16 vCPUs (AMD EPYC).", "r²SCAN relaxations of forms, paths and saddles in the DFT code, 13 runs (181 atoms): 10 to 27 s each on one H100.", "force constants on the learned potential PET-MAD, from which DFT's optimiser starts, 12 runs (181 atoms): 52 to 89 s each on 8 vCPUs (AMD EPYC, AMD EPYC 9755, Intel Xeon).", "r²SCAN single point, with a search for lower electronic states, in the DFT code, 9 runs (107 to 181 atoms): 30 to 71 s each on one H200.", "PBEsol single point, with a search for lower electronic states, in the DFT code, 2 runs (181 atoms): 30 to 31 s each on one H100.", "RPBE single point, with a search for lower electronic states, in the DFT code, 2 runs (181 atoms): 29 to 45 s each on one H100.", "PBEsol single point, with a search for lower electronic states, in the DFT code (180 atoms): 609 s on 16 vCPUs (AMD EPYC).", "RPBE single point, with a search for lower electronic states, in the DFT code (180 atoms): 500 s on 16 vCPUs (AMD EPYC).", "PBEsol single point, with a search for lower electronic states, in the DFT code, 4 runs (107 to 108 atoms): 311 to 349 s each on 8 vCPUs (AMD EPYC).", "RPBE single point, with a search for lower electronic states, in the DFT code, 4 runs (107 to 108 atoms): 305 to 349 s each on 8 vCPUs (AMD EPYC)."]}